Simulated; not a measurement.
{"formula": "Ba7Sc7F34", "space_group": "C2/m", "property": "magnetic ground state among collinear orders", "method": {"name": "r²SCAN", "program": "dft", "known_error": "On insulators without a U in our tests, it told rightly whether a magnet has a net moment or is an antiferromagnet in 124 of 135, missed measured ordered moments by 0.4 μB on average, and gave an order to 9 of 22 that really have none. Its competing phases and elements may have used any of our builds. Put on one zero, their energies agreed within 0.13 meV per atom in nine of ten, but about one magnetic run in fifty ended in another state."}, "notes": ["The moments are spins alone, and a site's is that within a sphere whose radius is about 0.4 of its atom's shortest bond.", "A label such as Sc1 counts that element's sites, in the structure's order."], "caution": "Some of these results are doubtful; see the notes after them.", "values": {"magnetic_order": "ferromagnetic", "kind_of_order_is_decided_in_this_method": false, "net_moment_μB_per_formula_unit": 1.0, "magnetisation_T": 0.015, "site_moments_μB": {"Sc1": 0.38, "Sc3": 0.05}, "list_of_orders": [{"order": "parallel spins", "energy_meV_per_magnetic_atom": 0}, {"order": "spins opposed in all of the Sc1–Sc1 pairs at 7.92 Å and all at 10.40 Å", "energy_meV_per_magnetic_atom": 0.0}, {"order": "spins opposed in none of the Sc1–Sc1 pairs at 7.92 Å and all at 10.40 Å", "energy_meV_per_magnetic_atom": 0.0}, {"order": "spins opposed in all of the Sc1–Sc1 pairs at 7.92 Å and none at 10.40 Å", "energy_meV_per_magnetic_atom": 0.1}]}, "structure": {"cell": {"a": 17.226, "b": 11.656, "c": 7.916, "beta": 102.68}, "sites": [["Ba", "2a", 0, 0, 0], ["Ba", "4i", 0.2612, 0, 0.1241], ["Ba", "8j", 0.145, 0.302, 0.2896], ["Sc", "2d", 0, 0.5, 0.5], ["Sc", "4i", 0.1728, 0, 0.5332], ["Sc", "8j", 0.1073, 0.2429, 0.7961], ["F", "4i", 0.1158, 0, 0.2866], ["F", "4i", 0.2539, 0, 0.7625], ["F", "4i", 0.431, 0, 0.6818], ["F", "8j", 0.0059, 0.2053, 0.1993], ["F", "8j", 0.0806, 0.3646, 0.6061], ["F", "8j", 0.1051, 0.1255, 0.6012], ["F", "8j", 0.1225, 0.371, 0.968], ["F", "8j", 0.1333, 0.1268, 0.9914], ["F", "8j", 0.2235, 0.2628, 0.8048], ["F", "8j", 0.2406, 0.1211, 0.455]], "relaxed_in": "r²SCAN", "starting_structure": "a guess, made by putting other elements into another crystal's structure, and relaxing or resizing it with learned potentials"}, "ground_state": {"method": "r²SCAN", "program": "dft", "energy_above_hull_meV_per_atom": 40}, "notes_on_the_results": {"notes": ["By their coarse meshes of k-points, the list's energies can be several meV off.", "The magnetic order is undecided, since the lowest states are too close to rank with confidence. One of them has opposed spins and no net moment, and the values are for another. The spins lie 7.9 Å or more apart and hardly couple, so they would be paramagnetic at all but the lowest temperatures.", "This is the lowest state found from seven collinear starts. The list's distances and energies, per magnetic atom, are from rougher runs with fewer k-points, on the structure relaxed from parallel spins. With the full k-points, and relaxed only where that promised a gain, the best other state lies within 0.1 meV per magnetic atom of it. The list leaves out further states, from +0.2 up. The atoms that count as magnetic here are 1/7 of the Sc.", "Without a U, the gap in r²SCAN of a compound with moments on an open d shell can be several times too narrow."]}}